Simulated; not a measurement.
{"material": "perovskite CaTiO₃ with 2 Nd for Ca and 2 Al for Ti in 8 formula units, with its cations in a quasi-random order, stress-free", "wanted": "its energy against competing phases", "series": ["perovskite CaTiO₃ with 2 M for Ca and 2 Al for Ti in 8 formula units, with its cations in a quasi-random order, stress-free: M changes", "perovskite ATiO₃ with 2 Nd for A and 2 Al for Ti in 8 formula units, with its cations in a quasi-random order, stress-free: A changes", "perovskite CaTiO₃ with n times 1 Nd for Ca and 1 Al for Ti, with its cations in a quasi-random order, stress-free: the share changes"], "method": "Plane-wave PAW DFT in VASP 6.6.1 (a patched build, r10), at 0 K and without spin, in a neutral periodic cell, Ca₆Nd₂Ti₆Al₂O₂₄. It has a cutoff of 600 eV, mostly the GW potentials, a correction for Pulay stress, and 8 k-points, moved a quarter of a step off Γ. The 4f shell of Nd is held in the core. Its cations' order is the one in that cell whose pair correlations are nearest to a random alloy's. The learned potential PET-MAD searched for distortions from 34 shaken starts, and PBEsol relaxed its lowest 3 minima and went on from the lowest. As the cell repeats, its added Nd and Al atoms form endless rows of sites under 4 Å apart. Each functional relaxed the atoms and the lattice itself, and went on downhill wherever a vibration at Γ was unstable, alone or with a strain, whose stiffness was taken from the learned potential. So only distortions with this cell's period were tried. Each other phase has its own search and relaxations, in a cell and on a k-mesh of its own. HSE06's energies are for the r²SCAN+rVV10 structures, as PBEsol's on a fine k-mesh plus the hybrid's change from it on a coarse one.", "definitions": "A formula unit is that of the undoped host, CaTiO₃, with its share of any added or missing atoms. Energies have no zero-point or thermal part, and no surfaces. A cell's framework is the bonds of the cations on Ti's sites, up to 1.3 times each one's mean length. The cell counts as its phase while it keeps most of the ideal framework's bonds, gains few others, and keeps roughly its shape, so it may be tilted, distorted, or rebuilt around a dopant. Coordinations are Hoppe's effective ones. Other compounds of these elements, which weren't tried, may lie lower.", "known_errors": ["These energies have no check against measurements for such oxides.", "In four cases, finer k-meshes moved these energies by up to 1.5 meV per formula unit (6% of that difference), and HSE06's by up to 4 meV (1% of that one).", "A doped cell is one arrangement, and not an average over them. So the arrangement, and the cell's shape, can decide the sign of a change, and of a trend with the share.", "The learned potential slightly favours polar forms. Of the first 135 cells that were searched again from another seed, two ended lower, by 1 and 4 meV per formula unit. "], "a_formula_unit_could_split_into": {"perovskite CaTiO₃": 0.75, "perovskite NdAlO₃": 0.25}, "its energy over the compounds into which it could split, in meV per formula unit": {"r²SCAN+rVV10": 49.0, "PBEsol": 36.5, "LDA": 44.5, "methods_agree_on_the_sign": "yes"}, "each_phase_in_r²SCAN+rVV10": {"perovskite": {"space_group": "Pm", "a_b_c_A": [3.795, 3.804, 3.8], "volume_per_formula_unit_A3": 54.86, "mean_bond_A_and_coordination": {"Nd": [2.502, 8.5], "Ca": [2.494, 8.1], "Ti": [1.946, 5.9], "Al": [1.916, 6.0]}, "framework's_bonds": {"ideal": 48, "lost": 0, "new": 0}, "largest_shift_from_an_ideal_site_A": 0.52, "HSE06_gap_eV": 3.75}, "perovskite CaTiO₃": {"space_group": "Pnma", "a_b_c_A": [3.813, 3.813, 3.802], "volume_per_formula_unit_A3": 55.25, "mean_bond_A_and_coordination": {"Ca": [2.462, 7.7], "Ti": [1.953, 6.0]}, "framework's_bonds": {"ideal": 24, "lost": 0, "new": 0}, "largest_shift_from_an_ideal_site_A": 0.44, "HSE06_gap_eV": 3.97}, "perovskite NdAlO₃": {"space_group": "R-3c", "a_b_c_A": [3.747, 3.747, 3.746], "volume_per_formula_unit_A3": 52.6, "mean_bond_A_and_coordination": {"Nd": [2.577, 10.2], "Al": [1.89, 6.0]}, "framework's_bonds": {"ideal": 24, "lost": 0, "new": 0}, "largest_shift_from_an_ideal_site_A": 0.25, "HSE06_gap_eV": 5.61}}, "run_times": ["a search with the learned potential PET-MAD, 3 runs (20 to 40 atoms): 71 to 201 s each on 16 vCPUs (AMD EPYC, Intel Xeon).", "PBEsol relaxation in VASP, 4 runs (40 atoms): 180 to 495 s each on 32 vCPUs (AMD EPYC, Intel Xeon).", "PBEsol forces on displaced atoms in VASP, 8 runs (40 atoms): 1,036 to 1,830 s each on 32 vCPUs (AMD EPYC, Intel Xeon).", "r²SCAN+rVV10 relaxation in VASP (40 atoms): 860 s on 32 vCPUs (AMD EPYC).", "PBEsol permittivity and Born charges by perturbation theory in VASP, 2 runs (40 atoms): 1,296 to 1,330 s each on 32 vCPUs (AMD EPYC, Intel Xeon).", "r²SCAN+rVV10 forces on displaced atoms in VASP, 7 runs (40 atoms): 642 to 1,139 s each on 32 vCPUs (AMD EPYC, Intel Xeon).", "r²SCAN+rVV10 relaxation under constant forces in VASP, 2 runs (40 atoms): 541 to 1,291 s each on 32 vCPUs (Intel Xeon).", "r²SCAN+rVV10 levels on a fine mesh in VASP (40 atoms): 460 s on 32 vCPUs (Intel Xeon).", "PBEsol relaxation under constant forces in VASP (40 atoms): 601 s on 32 vCPUs (AMD EPYC).", "PBEsol levels on a fine mesh in VASP, 2 runs (40 atoms): 265 to 531 s each on 32 vCPUs (AMD EPYC, Intel Xeon).", "LDA relaxation in VASP (40 atoms): 332 s on 32 vCPUs (AMD EPYC).", "LDA forces on displaced atoms in VASP, 4 runs (40 atoms): 245 to 1,286 s each on 32 vCPUs (AMD EPYC).", "LDA permittivity and Born charges by perturbation theory in VASP (40 atoms): 1,441 s on 32 vCPUs (Intel Xeon).", "LDA relaxation under constant forces in VASP (40 atoms): 453 s on 32 vCPUs (AMD EPYC).", "LDA levels on a fine mesh in VASP (40 atoms): 588 s on 32 vCPUs (Intel Xeon).", "HSE06 single point in VASP, 3 runs (20 to 40 atoms): 289 to 1,209 s each on 32 vCPUs (AMD EPYC, Intel Xeon).", "dielectric-dependent hybrid single point in VASP (40 atoms): 1,090 s on 32 vCPUs (Intel Xeon).", "PBEsol relaxation in VASP, 4 runs (20 atoms): 75 to 237 s each on 16 vCPUs (AMD EPYC, Intel Xeon).", "PBEsol forces on displaced atoms in VASP, 4 runs (20 atoms): 328 to 636 s each on 16 vCPUs (AMD EPYC).", "r²SCAN+rVV10 relaxation in VASP, 4 runs (20 atoms): 366 to 1,280 s each on 16 vCPUs (AMD EPYC).", "PBEsol permittivity and Born charges by perturbation theory in VASP, 2 runs (20 atoms): 369 to 872 s each on 16 vCPUs (AMD EPYC).", "r²SCAN+rVV10 forces on displaced atoms in VASP, 9 runs (20 atoms): 351 to 1,066 s each on 16 vCPUs (AMD EPYC, Intel Xeon).", "LDA relaxation in VASP, 3 runs (20 atoms): 141 to 432 s each on 16 vCPUs (AMD EPYC).", "LDA forces on displaced atoms in VASP, 5 runs (20 atoms): 147 to 623 s each on 16 vCPUs (AMD EPYC, Intel Xeon).", "PBEsol levels on a fine mesh in VASP, 2 runs (20 atoms): 79 to 107 s each on 16 vCPUs (AMD EPYC, Intel Xeon)."]}